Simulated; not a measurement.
{"title": "Electromigration through the bulk of Al5W: activation energies and diffusion coefficients", "crystal": {"formula": "Al5W", "structure": "space group P6_322", "space group": "P6_322 (182)", "r²SCAN conventional cell's edges in Å, and its angles": [4.869, 4.869, 8.834, 90.0, 90.0, 120.0]}, "method": "Plane-wave PAW DFT in our DFT code, in a periodic cell of 216 sites, at the perfect crystal's lattice at 0 K, with no spin–orbit coupling or zero-point energy. The learned potential PET-MAD proposed the starting structures, and gives none of the values. Structures and vibrations are r²SCAN's, without spin, with 0.25 eV of Gaussian smearing and k-points about 0.25 Å⁻¹ apart. Energies are single points on an interpolated mesh that is three times as fine, extrapolated from 0.15 eV of smearing to none, each with a search for lower electronic and magnetic states at 0.36 Å⁻¹. PBEsol and RPBE take those structures, scaled to their own volumes of the crystal. The smooth cutoff's middle is 360 eV in r²SCAN and 360 eV in the others. Each energy is corrected to zero pressure, by r²SCAN's stress and bulk modulus. Saddles are from climbing-image elastic bands, and each carrier counts only the lowest routes that were found.", "lab_check": "This method missed its lab check. The main method differed from the measured values of 12 energies of vacancies' formation and migration by 12% on average; 5 elements' activation energies of self-diffusion by 3% on average; 5 elements' diffusion coefficients at high temperatures by a factor of 6.9 on average (all too low); 7 tracers' activation energies in compounds by 27% on average (5 too high); and 4 tracers' diffusion coefficients in compounds by a factor of 110 on average (all too low). Those are in Al, Co, Cu, Mo, MoSi2, Ni2Si, Ni3Al, NiAl, TiAl and W, and we found no firm value for Ru, Rh or Ir. Only the compounds' tracers were outside our limits. Compounds were taken as exactly stoichiometric, though a slight excess of one element can move their energies by more than these misses.", "our_tests": "In r²SCAN, in five or six crystals of high symmetry, cells of over twice the size moved 24 single defects' formation energies by 2% on average (0.13 eV at most), and 10 vacancies' barriers by 2% (0.08 eV). One of those cells' 9 searches for an interstitial missed its lowest form, by 0.2 eV. Denser k-points moved such energies by under 1% on average, and prefactors by up to threefold. A second search, on another potential, repeated 20 of 20 defects' barriers, and VASP's single points differed on 13 by under 1% on average (0.04 eV at most). A search can still miss a lower form or route. ", "about": "A current moves atoms by biasing their diffusion, and this gives that diffusion through the bulk, from the listed carriers alone. Their walks' count of parallel paths can be threefold off. A narrow line's surfaces and boundaries are usually faster. An activation energy is the slope of an Arrhenius plot at 300 °C, and includes the carrier's formation. An element's D is its drift speed under a unit force on its atoms, times kT. It counts only net transport. Cycles that swap like atoms add nothing to it, so a tracer can diffuse many times faster, with a lower activation energy. The faster element's drift first changes the composition, while a void needs whole formula units to leave, whose D is that with the composition kept. The divacancy has one vacancy of each element, and an antisite's vacancy is on the sites that the antisite has joined. Defects are dilute and in equilibrium, which a real film may be far from at 400 °C or less. All methods take their entropies from r²SCAN's classical harmonic vibrations, with any under 1.0 THz raised to that, and with an even thermal expansion to first order. Electrons' and spins' entropies are left out. A compound's formation energies are effective ones: the slope of the Arrhenius plot of a defect's number at 300 °C, at a fixed composition, which is about zero for the defect that holds an excess. An excess of either element is held in solution, though a real crystal may shed it as another phase. The temperatures stand for a working chip, an accelerated test and the hottest step in making its wiring, at zero pressure. The current's force isn't calculated here.", "carriers that rest as other defects, in r²SCAN": {"Al antisite with a vacancy": "Al vacancy and 2 × Al on W's site", "W interstitial": "W on Al's site and Al interstitial"}, "by composition": {"stoichiometric": {"in the basal plane": {"each carrier's activation energy at its limiting saddle, eV": {"Al vacancy": {"r²SCAN": 2.08, "PBEsol": 1.99, "RPBE": 1.83}, "W vacancy": "no route found", "Al antisite with a vacancy": {"r²SCAN": 7.86, "PBEsol": 7.66, "RPBE": 7.04}, "W antisite with a vacancy": {"r²SCAN": 4.99, "PBEsol": 4.61, "RPBE": 4.48}, "divacancy": {"r²SCAN": 7.02, "PBEsol": 6.86, "RPBE": 6.32}, "Al interstitial": {"r²SCAN": 4.98, "PBEsol": 4.72, "RPBE": 4.52}, "W interstitial": {"r²SCAN": 7.52, "PBEsol": 6.93, "RPBE": 6.79}}, "Al": {"set mainly, in r²SCAN at 300 °C, by the": "Al vacancy", "activation energy, eV": {"r²SCAN": 2.08, "PBEsol": 2.0, "RPBE": 1.83, "spread": "0.25 eV, or 13% of their mean size"}, "r²SCAN prefactor, cm²/s": 0.05, "r²SCAN activation volume, in atoms' volumes": 0.82, "log10 of D, in cm²/s": {"100 °C": {"r²SCAN": -29.4, "PBEsol": -28.4, "RPBE": -26.0, "spread": 3.4}, "300 °C": {"r²SCAN": -19.6, "PBEsol": -19.0, "RPBE": -17.4, "spread": 2.2}, "400 °C": {"r²SCAN": -16.9, "PBEsol": -16.3, "RPBE": -15.0, "spread": 1.9}}}, "W": {"set mainly, in r²SCAN at 300 °C, by the": "W antisite with a vacancy", "activation energy, eV": {"r²SCAN": 4.99, "PBEsol": 4.61, "RPBE": 4.48, "spread": "0.51 eV, or 11% of their mean size"}, "r²SCAN prefactor, cm²/s": 10.0, "r²SCAN activation volume, in atoms' volumes": 0.58, "log10 of D, in cm²/s": {"100 °C": {"r²SCAN": -66.5, "PBEsol": -61.9, "RPBE": -59.6, "spread": 6.9}, "300 °C": {"r²SCAN": -42.9, "PBEsol": -40.1, "RPBE": -38.4, "spread": 4.5}, "400 °C": {"r²SCAN": -36.4, "PBEsol": -34.1, "RPBE": -32.6, "spread": 3.8}}}, "whole formula units": {"set mainly, in r²SCAN at 300 °C, by the": "W antisite with a vacancy", "activation energy, eV": {"r²SCAN": 4.99, "PBEsol": 4.61, "RPBE": 4.48, "spread": "0.51 eV, or 11% of their mean size"}, "r²SCAN prefactor, cm²/s": 60.0, "r²SCAN activation volume, in atoms' volumes": 0.58, "log10 of D, in cm²/s": {"100 °C": {"r²SCAN": -65.7, "PBEsol": -61.1, "RPBE": -58.8, "spread": 6.9}, "300 °C": {"r²SCAN": -42.1, "PBEsol": -39.3, "RPBE": -37.7, "spread": 4.4}, "400 °C": {"r²SCAN": -35.6, "PBEsol": -33.3, "RPBE": -31.8, "spread": 3.8}}}}, "along c": {"each carrier's activation energy at its limiting saddle, eV": {"Al vacancy": {"r²SCAN": 2.33, "PBEsol": 2.18, "RPBE": 1.98}, "W vacancy": "no route found", "Al antisite with a vacancy": {"r²SCAN": 7.93, "PBEsol": 7.7, "RPBE": 7.09}, "W antisite with a vacancy": {"r²SCAN": 5.34, "PBEsol": 4.95, "RPBE": 4.83}, "divacancy": "no route found", "Al interstitial": {"r²SCAN": 4.93, "PBEsol": 4.61, "RPBE": 4.41}, "W interstitial": {"r²SCAN": 7.59, "PBEsol": 6.93, "RPBE": 6.79}}, "Al": {"set mainly, in r²SCAN at 300 °C, by the": "Al vacancy", "activation energy, eV": {"r²SCAN": 2.33, "PBEsol": 2.18, "RPBE": 1.98, "spread": "0.35 eV, or 16% of their mean size"}, "r²SCAN prefactor, cm²/s": 0.08, "r²SCAN activation volume, in atoms' volumes": 0.88, "log10 of D, in cm²/s": {"100 °C": {"r²SCAN": -32.5, "PBEsol": -30.6, "RPBE": -27.9, "spread": 4.6}, "300 °C": {"r²SCAN": -21.6, "PBEsol": -20.3, "RPBE": -18.5, "spread": 3.1}, "400 °C": {"r²SCAN": -18.5, "PBEsol": -17.5, "RPBE": -15.9, "spread": 2.6}}}, "W": {"set mainly, in r²SCAN at 300 °C, by the": "W antisite with a vacancy", "activation energy, eV": {"r²SCAN": 5.34, "PBEsol": 4.95, "RPBE": 4.83, "spread": "0.51 eV, or 10% of their mean size"}, "r²SCAN prefactor, cm²/s": 10.0, "r²SCAN activation volume, in atoms' volumes": 0.46, "log10 of D, in cm²/s": {"100 °C": {"r²SCAN": -71.1, "PBEsol": -66.5, "RPBE": -64.3, "spread": 6.8}, "300 °C": {"r²SCAN": -46.0, "PBEsol": -43.1, "RPBE": -41.5, "spread": 4.5}, "400 °C": {"r²SCAN": -39.0, "PBEsol": -36.6, "RPBE": -35.2, "spread": 3.8}}}, "whole formula units": {"set mainly, in r²SCAN at 300 °C, by the": "W antisite with a vacancy", "activation energy, eV": {"r²SCAN": 5.34, "PBEsol": 4.95, "RPBE": 4.83, "spread": "0.51 eV, or 10% of their mean size"}, "r²SCAN prefactor, cm²/s": 60.0, "r²SCAN activation volume, in atoms' volumes": 0.46, "log10 of D, in cm²/s": {"100 °C": {"r²SCAN": -70.4, "PBEsol": -65.7, "RPBE": -63.5, "spread": 6.9}, "300 °C": {"r²SCAN": -45.2, "PBEsol": -42.3, "RPBE": -40.7, "spread": 4.5}, "400 °C": {"r²SCAN": -38.2, "PBEsol": -35.9, "RPBE": -34.4, "spread": 3.8}}}}}, "0.2 at.% more Al": {"in the basal plane": {"each carrier's activation energy at its limiting saddle, eV": {"Al vacancy": {"r²SCAN": 2.32, "PBEsol": 2.24, "RPBE": 2.04}, "W vacancy": "no route found", "Al antisite with a vacancy": {"r²SCAN": 5.18, "PBEsol": 4.95, "RPBE": 4.68}, "W antisite with a vacancy": {"r²SCAN": 6.7, "PBEsol": 6.33, "RPBE": 5.99}, "divacancy": {"r²SCAN": 6.05, "PBEsol": 5.88, "RPBE": 5.46}, "Al interstitial": {"r²SCAN": 4.74, "PBEsol": 4.47, "RPBE": 4.31}, "W interstitial": {"r²SCAN": 8.74, "PBEsol": 8.16, "RPBE": 7.87}}, "Al": {"set mainly, in r²SCAN at 300 °C, by the": "Al vacancy", "activation energy, eV": {"r²SCAN": 2.33, "PBEsol": 2.25, "RPBE": 2.05, "spread": "0.28 eV, or 13% of their mean size"}, "r²SCAN prefactor, cm²/s": 0.1, "r²SCAN activation volume, in atoms' volumes": 0.94, "log10 of D, in cm²/s": {"100 °C": {"r²SCAN": -32.3, "PBEsol": -31.1, "RPBE": -28.4, "spread": 3.9}, "300 °C": {"r²SCAN": -21.3, "PBEsol": -20.6, "RPBE": -18.8, "spread": 2.5}, "400 °C": {"r²SCAN": -18.3, "PBEsol": -17.6, "RPBE": -16.1, "spread": 2.2}}}, "W": {"set mainly, in r²SCAN at 300 °C, by the": "Al antisite with a vacancy", "activation energy, eV": {"r²SCAN": 5.17, "PBEsol": 4.93, "RPBE": 4.66, "spread": "0.51 eV, or 10% of their mean size"}, "r²SCAN prefactor, cm²/s": 0.006, "r²SCAN activation volume, in atoms' volumes": 1.07, "log10 of D, in cm²/s": {"100 °C": {"r²SCAN": -72.1, "PBEsol": -68.9, "RPBE": -65.2, "spread": 6.9}, "300 °C": {"r²SCAN": -47.7, "PBEsol": -45.6, "RPBE": -43.2, "spread": 4.5}, "400 °C": {"r²SCAN": -40.9, "PBEsol": -39.2, "RPBE": -37.1, "spread": 3.8}}}, "whole formula units": {"set mainly, in r²SCAN at 300 °C, by the": "Al antisite with a vacancy", "activation energy, eV": {"r²SCAN": 5.17, "PBEsol": 4.93, "RPBE": 4.66, "spread": "0.51 eV, or 10% of their mean size"}, "r²SCAN prefactor, cm²/s": 0.03, "r²SCAN activation volume, in atoms' volumes": 1.07, "log10 of D, in cm²/s": {"100 °C": {"r²SCAN": -71.3, "PBEsol": -68.1, "RPBE": -64.4, "spread": 6.9}, "300 °C": {"r²SCAN": -46.9, "PBEsol": -44.8, "RPBE": -42.4, "spread": 4.5}, "400 °C": {"r²SCAN": -40.2, "PBEsol": -38.4, "RPBE": -36.4, "spread": 3.8}}}}, "along c": {"each carrier's activation energy at its limiting saddle, eV": {"Al vacancy": {"r²SCAN": 2.57, "PBEsol": 2.43, "RPBE": 2.2}, "W vacancy": "no route found", "Al antisite with a vacancy": {"r²SCAN": 5.24, "PBEsol": 4.99, "RPBE": 4.72}, "W antisite with a vacancy": {"r²SCAN": 7.05, "PBEsol": 6.68, "RPBE": 6.34}, "divacancy": "no route found", "Al interstitial": {"r²SCAN": 4.69, "PBEsol": 4.36, "RPBE": 4.19}, "W interstitial": {"r²SCAN": 8.81, "PBEsol": 8.16, "RPBE": 7.87}}, "Al": {"set mainly, in r²SCAN at 300 °C, by the": "Al vacancy", "activation energy, eV": {"r²SCAN": 2.57, "PBEsol": 2.43, "RPBE": 2.2, "spread": "0.37 eV, or 16% of their mean size"}, "r²SCAN prefactor, cm²/s": 0.2, "r²SCAN activation volume, in atoms' volumes": 1.0, "log10 of D, in cm²/s": {"100 °C": {"r²SCAN": -35.4, "PBEsol": -33.4, "RPBE": -30.3, "spread": 5.1}, "300 °C": {"r²SCAN": -23.2, "PBEsol": -22.0, "RPBE": -19.9, "spread": 3.3}, "400 °C": {"r²SCAN": -19.9, "PBEsol": -18.8, "RPBE": -17.1, "spread": 2.8}}}, "W": {"set mainly, in r²SCAN at 300 °C, by the": "Al antisite with a vacancy", "activation energy, eV": {"r²SCAN": 5.24, "PBEsol": 4.98, "RPBE": 4.72, "spread": "0.52 eV, or 10% of their mean size"}, "r²SCAN prefactor, cm²/s": 0.008, "r²SCAN activation volume, in atoms' volumes": 0.99, "log10 of D, in cm²/s": {"100 °C": {"r²SCAN": -72.8, "PBEsol": -69.4, "RPBE": -65.8, "spread": 7.0}, "300 °C": {"r²SCAN": -48.1, "PBEsol": -45.9, "RPBE": -43.6, "spread": 4.5}, "400 °C": {"r²SCAN": -41.3, "PBEsol": -39.4, "RPBE": -37.4, "spread": 3.9}}}, "whole formula units": {"set mainly, in r²SCAN at 300 °C, by the": "Al antisite with a vacancy", "activation energy, eV": {"r²SCAN": 5.24, "PBEsol": 4.98, "RPBE": 4.72, "spread": "0.52 eV, or 10% of their mean size"}, "r²SCAN prefactor, cm²/s": 0.05, "r²SCAN activation volume, in atoms' volumes": 0.99, "log10 of D, in cm²/s": {"100 °C": {"r²SCAN": -72.0, "PBEsol": -68.6, "RPBE": -65.0, "spread": 7.0}, "300 °C": {"r²SCAN": -47.3, "PBEsol": -45.1, "RPBE": -42.8, "spread": 4.5}, "400 °C": {"r²SCAN": -40.5, "PBEsol": -38.6, "RPBE": -36.6, "spread": 3.9}}}}}, "0.2 at.% more W": {"in the basal plane": {"each carrier's activation energy at its limiting saddle, eV": {"Al vacancy": {"r²SCAN": 1.78, "PBEsol": 1.74, "RPBE": 1.55}, "W vacancy": "no route found", "Al antisite with a vacancy": {"r²SCAN": 11.17, "PBEsol": 10.49, "RPBE": 10.1}, "W antisite with a vacancy": {"r²SCAN": 2.89, "PBEsol": 2.81, "RPBE": 2.54}, "divacancy": {"r²SCAN": 8.22, "PBEsol": 7.89, "RPBE": 7.43}, "Al interstitial": {"r²SCAN": 5.28, "PBEsol": 4.98, "RPBE": 4.8}, "W interstitial": {"r²SCAN": 6.02, "PBEsol": 5.65, "RPBE": 5.41}}, "Al": {"set mainly, in r²SCAN at 300 °C, by the": "Al vacancy", "activation energy, eV": {"r²SCAN": 1.78, "PBEsol": 1.74, "RPBE": 1.55, "spread": "0.23 eV, or 13% of their mean size"}, "r²SCAN prefactor, cm²/s": 0.01, "r²SCAN activation volume, in atoms' volumes": 0.87, "log10 of D, in cm²/s": {"100 °C": {"r²SCAN": -26.0, "PBEsol": -25.5, "RPBE": -22.9, "spread": 3.1}, "300 °C": {"r²SCAN": -17.6, "PBEsol": -17.3, "RPBE": -15.6, "spread": 2.0}, "400 °C": {"r²SCAN": -15.3, "PBEsol": -15.0, "RPBE": -13.6, "spread": 1.7}}}, "W": {"set mainly, in r²SCAN at 300 °C, by the": "W antisite with a vacancy", "activation energy, eV": {"r²SCAN": 2.89, "PBEsol": 2.81, "RPBE": 2.54, "spread": "0.35 eV, or 13% of their mean size"}, "r²SCAN prefactor, cm²/s": 0.0003, "r²SCAN activation volume, in atoms' volumes": 0.91, "log10 of D, in cm²/s": {"100 °C": {"r²SCAN": -42.6, "PBEsol": -41.6, "RPBE": -38.1, "spread": 4.5}, "300 °C": {"r²SCAN": -29.0, "PBEsol": -28.3, "RPBE": -26.1, "spread": 2.9}, "400 °C": {"r²SCAN": -25.2, "PBEsol": -24.7, "RPBE": -22.7, "spread": 2.5}}}, "whole formula units": {"set mainly, in r²SCAN at 300 °C, by the": "W antisite with a vacancy", "activation energy, eV": {"r²SCAN": 2.89, "PBEsol": 2.81, "RPBE": 2.54, "spread": "0.35 eV, or 13% of their mean size"}, "r²SCAN prefactor, cm²/s": 0.002, "r²SCAN activation volume, in atoms' volumes": 0.91, "log10 of D, in cm²/s": {"100 °C": {"r²SCAN": -41.9, "PBEsol": -40.9, "RPBE": -37.3, "spread": 4.6}, "300 °C": {"r²SCAN": -28.2, "PBEsol": -27.6, "RPBE": -25.3, "spread": 2.9}, "400 °C": {"r²SCAN": -24.4, "PBEsol": -23.9, "RPBE": -22.0, "spread": 2.4}}}}, "along c": {"each carrier's activation energy at its limiting saddle, eV": {"Al vacancy": {"r²SCAN": 2.03, "PBEsol": 1.93, "RPBE": 1.71}, "W vacancy": "no route found", "Al antisite with a vacancy": {"r²SCAN": 11.23, "PBEsol": 10.53, "RPBE": 10.14}, "W antisite with a vacancy": {"r²SCAN": 3.24, "PBEsol": 3.16, "RPBE": 2.89}, "divacancy": "no route found", "Al interstitial": {"r²SCAN": 5.23, "PBEsol": 4.86, "RPBE": 4.69}, "W interstitial": {"r²SCAN": 6.09, "PBEsol": 5.65, "RPBE": 5.41}}, "Al": {"set mainly, in r²SCAN at 300 °C, by the": "Al vacancy", "activation energy, eV": {"r²SCAN": 2.03, "PBEsol": 1.93, "RPBE": 1.71, "spread": "0.32 eV, or 17% of their mean size"}, "r²SCAN prefactor, cm²/s": 0.02, "r²SCAN activation volume, in atoms' volumes": 0.93, "log10 of D, in cm²/s": {"100 °C": {"r²SCAN": -29.1, "PBEsol": -27.7, "RPBE": -24.8, "spread": 4.3}, "300 °C": {"r²SCAN": -19.6, "PBEsol": -18.7, "RPBE": -16.7, "spread": 2.9}, "400 °C": {"r²SCAN": -16.9, "PBEsol": -16.2, "RPBE": -14.5, "spread": 2.4}}}, "W": {"set mainly, in r²SCAN at 300 °C, by the": "W antisite with a vacancy", "activation energy, eV": {"r²SCAN": 3.24, "PBEsol": 3.16, "RPBE": 2.89, "spread": "0.35 eV, or 11% of their mean size"}, "r²SCAN prefactor, cm²/s": 0.0003, "r²SCAN activation volume, in atoms' volumes": 0.78, "log10 of D, in cm²/s": {"100 °C": {"r²SCAN": -47.3, "PBEsol": -46.2, "RPBE": -42.8, "spread": 4.5}, "300 °C": {"r²SCAN": -32.0, "PBEsol": -31.3, "RPBE": -29.1, "spread": 2.9}, "400 °C": {"r²SCAN": -27.8, "PBEsol": -27.2, "RPBE": -25.3, "spread": 2.5}}}, "whole formula units": {"set mainly, in r²SCAN at 300 °C, by the": "W antisite with a vacancy", "activation energy, eV": {"r²SCAN": 3.24, "PBEsol": 3.16, "RPBE": 2.89, "spread": "0.35 eV, or 11% of their mean size"}, "r²SCAN prefactor, cm²/s": 0.002, "r²SCAN activation volume, in atoms' volumes": 0.78, "log10 of D, in cm²/s": {"100 °C": {"r²SCAN": -46.5, "PBEsol": -45.5, "RPBE": -42.0, "spread": 4.5}, "300 °C": {"r²SCAN": -31.2, "PBEsol": -30.6, "RPBE": -28.3, "spread": 2.9}, "400 °C": {"r²SCAN": -27.0, "PBEsol": -26.4, "RPBE": -24.5, "spread": 2.5}}}}}}, "for reference, copper, calculated alike": {"set mainly, in r²SCAN at 300 °C, by the": "Cu vacancy", "activation energy, eV": {"r²SCAN": 1.96, "PBEsol": 2.07, "RPBE": 1.68, "spread": "0.39 eV, or 20% of their mean size"}, "r²SCAN prefactor, cm²/s": 0.05, "r²SCAN activation volume, in atoms' volumes": 0.83, "log10 of D, in cm²/s": {"100 °C": {"r²SCAN": -27.8, "PBEsol": -29.3, "RPBE": -24.1, "spread": 5.2}, "300 °C": {"r²SCAN": -18.6, "PBEsol": -19.5, "RPBE": -16.1, "spread": 3.4}, "400 °C": {"r²SCAN": -16.0, "PBEsol": -16.8, "RPBE": -13.9, "spread": 2.9}}}, "doubts": ["Some of these results are doubtful; see the notes after them."], "notes_on_the_results": {"doubts": ["For the W antisite with a vacancy: The potential's search left paths untried or unsettled that might be lower.", "For the divacancy: The potential's search left paths untried or unsettled that might be lower.", "For the W interstitial: The potential's search left paths untried or unsettled that might be lower. Its lowest form, or one on its route, disturbs atoms half a cell apart, and so feels its own image. A larger cell could change its energies by more than in our tests. No wider cell was run, for its cost."]}}